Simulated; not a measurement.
{"formula": "CaLaNi2Ga4", "space_group": "Amm2", "property": "Bader charges", "method": {"name": "r²SCAN, with Bader's analysis of the density", "program": "our DFT code", "known_error": "In our tests on over 100 crystals, our DFT code's and VASP's mean charges of an element differed by 0.01 e in the median, and by about 0.3 e at most, in perchlorates, where our DFT code's match a calculation with all the electrons."}, "notes": ["A Bader charge is not an oxidation state: in a salt it's usually smaller, and in an alloy it also counts how the atoms share the space.", "Our own script averages the atoms' charges, and gives any maximum of the density on a bond between two like atoms of a non-metal or metalloid to those atoms.", "Electrons between the atoms, as in an electride, count as an atom's unless the density has a maximum there."], "values": {"mean_charges_e": {"Ca": 1.37, "La": 1.4, "Ni": -0.77, "Ga": -0.31}, "mean_basin_volumes_Å3": {"Ca": 14.3, "La": 22.8, "Ni": 16.5, "Ga": 20.0}}, "structure": {"cell": {"a": 6.904, "b": 4.022, "c": 10.806}, "sites": [["Ca", "2a", 0, 0, 0], ["La", "2b", 0.5, 0, 0.1089], ["Ni", "2a", 0, 0, 0.2728], ["Ni", "2b", 0.5, 0, 0.8344], ["Ga", "4c", 0.1895, 0, 0.7245], ["Ga", "4c", 0.3048, 0, 0.3888]], "relaxed_in": "r²SCAN", "starting_structure": "a guess, made by putting other elements into a known structure and scaling its cell"}, "ground_state": {"method": "r²SCAN", "program": "our DFT code", "energy_above_hull_meV_per_atom": 34, "magnetic_order": "none"}, "run_times": {"this_property": ["Our DFT code, r²SCAN single point with Bader charges (8 atoms, 600 k-points): 60 s on 4 vCPUs (AMD EPYC)."]}}